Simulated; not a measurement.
{"series": "Ag in place of Al at the dislocations of Al", "what_changes": "the dislocation", "about": "These values are gathered from the members' own records, and the series may have further members that aren't given here. A pair of members is compared in the methods that have both. The methods disagree on it if two put it in opposite orders, each by more than any stated margin, and it's otherwise too close to tell if one is within that margin. Signs are counted likewise. A percentage is null where the mean size is within the margin. Agreement between methods doesn't show that they're right.", "quantities": [{"quantity": "the binding energy at the best place found, in eV (positive for attraction)", "methods_and_checks": ["Plane-wave PAW DFT, on periodic arrays of dislocations 1 to 4 nm apart. PBEsol relaxed the structures, or RPBE those of Fe, Co and Ni, and the other methods are single points. This kind of calculation narrowly missed its check against measurements. r²SCAN gave 9 of 13 bindings within a factor of 1.5 (median error 18%), while H in Al, N in Fe, O in Ta and Ag in Al were 36 to 70% too weak. Differences between like cases had 13 of 16 signs right, but a median error of 53%, where 50% was allowed. That covers only the hosts Al, Fe, Ni, Cu, Ag, Ta and W."], "members": [{"member": "1/2⟨110⟩ 60° dislocation", "PBEsol": 0.05, "r²SCAN": 0.07, "RPBE": 0.08}, {"member": "1/2⟨110⟩ edge dislocation", "note": "Its record lists doubts.", "PBEsol": 0.05, "r²SCAN": 0.04, "RPBE": 0.03}], "agreement": {"margin": 0.03, "all methods": {"on_each_member's_sign": {"agree": 1, "disagree": 0, "too_close_to_tell": 1}, "on_each_pair's_order": {"agree": 0, "disagree": 0, "too_close_to_tell": 1}}, "r²SCAN against PBEsol": {"on_each_member's_sign": {"agree": 2, "disagree": 0}, "on_each_pair's_order": {"agree": 0, "disagree": 0, "too_close_to_tell": 1}, "mean_difference": 0.005, "mean_absolute_difference_as_percent_of_the_mean_size": 30.0, "mean_absolute_difference_in_changes_between_members_as_percent_of_their_mean_size": null}, "RPBE against PBEsol": {"on_each_member's_sign": {"agree": 1, "disagree": 0, "too_close_to_tell": 1}, "on_each_pair's_order": {"agree": 0, "disagree": 0, "too_close_to_tell": 1}, "mean_difference": 0.005, "mean_absolute_difference_as_percent_of_the_mean_size": 50.0, "mean_absolute_difference_in_changes_between_members_as_percent_of_their_mean_size": null}}}]}